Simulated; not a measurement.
{"property": "binding of a point defect to a dislocation", "host": "Ir", "host_structure": "fcc", "dislocation": "1/2⟨110⟩ 60° dislocation", "burgers_vector": "1/2⟨110⟩, 2.71 Å long", "line": "⟨110⟩", "glide_plane": "{111}", "defect": "Si in place of Ir", "series": ["Substitutes for Ir, and its vacancy, at the 1/2⟨110⟩ 60° dislocation in Ir, by defect", "Si in place of Ir at the dislocations of Ir, by dislocation", "Substitutional Si at the 1/2⟨110⟩ 60° dislocation in fcc elements, by host"], "definition": "The defect's energy in the perfect crystal less that at its best place found at the core, each over the same cell without it, so that a positive value means attraction. The defect is defined by the atoms added and removed, and may take any shape.", "cell": "A periodic cell of 630 atoms, 8.1 Å long along the line, has two straight dislocations of opposite sign. Each lies 24 Å from the nearest other, and the cell was strained to cancel its mean normal stresses across the line, which leaves shear stresses of up to 2.5 GPa. Like dislocations repeat every 41 Å on a glide plane, which makes a split or spread core narrower than a lone one. One dislocation takes the defect.", "method": "Plane-wave PAW DFT in our DFT code, at 0 K, with no vibrations or spin–orbit coupling. Every run has a cutoff of 330 eV (the middle of its fade, and below the program's default for many elements), with our DFT code's larger frozen core for Ir, and Gaussian smearing of 0.25 eV. PBEsol relaxed the structures, at its own lattice. The values in r²SCAN and RPBE are single points on those, scaled to each one's own volume. Each supercell's energy follows our DFT code's search for lower electronic states, magnetic ones included. The reference is a perfect supercell of 243 atoms with the same length along the line. Forces are under 0.02 eV/Å, with the atoms over 11 Å across the line from the defect held, on a 1×1×2 k-mesh that is shifted by a quarter step. Half-shifted meshes of 2×2×8 and 3×3×8 in the two cells, run from the same moments with no new search, change PBEsol's binding by +0.02 eV, which is added to each method's value. They also decide between places within 0.08 eV.", "search": "At the core the learned potential PET-MAD made 42 relaxations, from unlike sites and from random leaps. DFT relaxed 5 structures: the lowest of those and some sites picked for their strain or bonding. The perfect crystal was searched likewise, with 1 in DFT.", "known_errors": "This kind of calculation narrowly missed its check against measurements. r²SCAN gave 9 of 13 bindings within a factor of 1.5 (median error 18%), while H in Al, N in Fe, O in Ta and Ag in Al were 36 to 70% too weak. Differences between like cases had 13 of 16 signs right, but a median error of 53%, where 50% was allowed. That covers only the hosts Al, Fe, Ni, Cu, Ag, Ta and W. In a test with embedded-atom potentials, this cell bound a vacancy 15% more strongly in Al and 26% more strongly in Cu than a cell over twice as wide. In 5 DFT repeats, a line at least half as long again changed the binding by 0.015 eV (3%) on average. In 11 random cases, a search twice as wide and from another seed changed none by over 0.03 eV (3%). On nine bindings in Al, Cu, Mo and W, eight of them in smaller cells, r²SCAN in VASP differed by 0.012 eV (2%) on average, and by at most 0.035 eV (9%). On 27 in Al, Nb and Ta it differed by 0.029 eV (4%) on average, and most for Fe, whose moments differed too: by 0.12 eV (14%) in Ta, and by 0.23 eV in Nb, where our DFT code found no binding. In 58 tests of r²SCAN, PBEsol and RPBE on small cells, these settings gave forces within 0.5% of those at 600 eV with the default cores.", "binding_energy_eV": {"PBEsol": 0.81, "r²SCAN": 0.81, "RPBE": 0.77}, "agreement": "All find attraction. They span 0.04 eV, or 5% of their mean size.", "by_place": {"about": "PBEsol's binding at each unlike place that it relaxed, on the relaxations' mesh, plus the finer meshes' change of the best place's binding. So the other rows can be 0.1 eV off.", "columns": ["x from the core's middle (Å)", "y", "the clean site's volume (% over the crystal's)", "nearest atoms", "binding (eV)"], "rows": [[-3.5, -0.9, -2.1, "11 Ir at 2.49–2.85 Å", 0.81], [5.5, -0.9, -0.7, "11 Ir at 2.43–2.83 Å", 0.76], [-3.1, 1.4, 8.2, "10 Ir at 2.43–3.02 Å", 0.49], [-2.7, -3.2, -3.2, "12 Ir at 2.56–2.77 Å", 0.31], [0.2, -12.1, -0.2, "12 Ir at 2.67–2.72 Å", 0.07, "between the dislocations"]]}, "structures_in_PBEsol": {"about": "Of the main states. Atoms are given in Å from the guest, with z along the line, and at the core y normal to {111}. The crystal's nearest neighbours are 2.71 Å apart. A Löwdin charge depends on its basis, and suits only a comparison of the two places.", "clean_core": {"atoms_unlike_the_crystal's_by_common_neighbour_analysis_in_2.71_ang_of_line": {"hcp": 7, "other": 3}}, "at_the_core": {"ang_from_the_core's_middle": 3.6, "side": "the extra half-plane's (compressed)", "clean_site's_Voronoi_volume_percent_over_the_crystal's": -2.1, "nearest_atoms": "11 Ir at 2.49–2.85 Å", "ang_off_its_site": 0.06, "host_atoms_that_moved_over_0.3_bonds": 0, "Lowdin_charge_e": -0.23, "moment_added_to_the_cell_muB": 0.0, "atoms": ["Si 0.00 0.00 0.00", "Ir -2.09 0.07 -1.35", "Ir 2.16 0.01 1.25", "Ir -2.14 0.05 1.30", "Ir 0.08 2.15 -1.28", "Ir 2.12 0.02 -1.37", "Ir 0.73 -2.23 1.19", "Ir 0.19 2.23 1.42", "Ir -1.51 -2.23 -0.12", "Ir 0.00 -0.06 2.71", "Ir 0.74 -2.26 -1.51", "Ir 0.02 -0.10 -2.85", "Ir -2.48 2.33 0.05", "Ir 2.72 2.27 0.07", "Ir -1.52 -2.21 2.59", "Ir 2.99 -2.24 -0.20", "Ir -1.52 -2.22 -2.83"]}, "in_the_perfect_crystal": {"nearest_atoms": "12 Ir at 2.67–2.70 Å", "ang_off_its_site": 0.0, "host_atoms_that_moved_over_0.3_bonds": 0, "Lowdin_charge_e": -0.21, "moment_added_to_the_cell_muB": 0.0, "atoms": ["Si 0.00 0.00 0.00", "Ir 0.00 0.00 -2.67", "Ir 0.00 0.00 2.67", "Ir 1.55 2.19 0.00", "Ir -1.55 -2.19 0.00", "Ir -0.78 2.20 1.34", "Ir 0.78 -2.20 -1.34", "Ir 2.34 0.00 1.34", "Ir 0.78 -2.20 1.34", "Ir -2.34 0.00 -1.34", "Ir -0.78 2.20 -1.35", "Ir -2.34 0.00 1.34", "Ir 2.34 0.00 -1.34", "Ir 1.56 2.20 2.71", "Ir -1.56 -2.20 -2.71", "Ir -1.56 -2.20 2.71", "Ir 1.56 2.20 -2.71", "Ir 3.12 -2.21 0.00", "Ir -3.12 2.21 0.00"]}}, "run_times": ["PBEsol relaxation of the host alone in the dipole's cell, with a search for lower electronic states, in our DFT code (630 atoms): 256 s on one H200.", "a search of a defect's sites and shapes, with the learned potential PET-MAD, 2 runs (243 to 630 atoms): 85 to 377 s each on 16 vCPUs (AMD EPYC).", "PBEsol relaxation of the defect in the dipole's cell, with a search for lower electronic states, in our DFT code, 4 runs (630 atoms): 208 to 223 s each on one H100.", "PBEsol relaxation of the defect in the dipole's cell, with a search for lower electronic states, in our DFT code (630 atoms): 228 s on one H200.", "PBEsol single point of the host alone in the dipole's cell, on a finer mesh, in our DFT code, 2 runs (630 atoms): 245 to 369 s each on one H200.", "PBEsol single point of the defect in the dipole's cell, on a finer mesh, in our DFT code, 3 runs (630 atoms): 241 to 509 s each on one H100.", "PBEsol single point of the defect in the dipole's cell, on a finer mesh, in our DFT code, which lacked memory, which ended unfinished: 675 s on 32 vCPUs (AMD EPYC).", "r²SCAN single point of the defect in the dipole's cell, with a search for lower electronic states, in our DFT code (630 atoms): 280 s on one H100.", "r²SCAN single point of the host alone in the dipole's cell, with a search for lower electronic states, in our DFT code (630 atoms): 294 s on one H200.", "RPBE single point of the defect in the dipole's cell, with a search for lower electronic states, in our DFT code (630 atoms): 181 s on one H100.", "RPBE single point of the host alone in the dipole's cell, with a search for lower electronic states, in our DFT code (630 atoms): 198 s on one H200.", "PBEsol relaxation of the host alone in the perfect supercell, with a search for lower electronic states, in our DFT code (243 atoms): 751 s on 16 vCPUs (AMD EPYC).", "PBEsol relaxation of the defect in the perfect supercell, with a search for lower electronic states, in our DFT code (243 atoms): 823 s on 16 vCPUs (AMD EPYC).", "PBEsol single point of the host alone in the perfect supercell, on a finer mesh, in our DFT code (243 atoms): 41 s on one H200.", "PBEsol single point of the defect in the perfect supercell, on a finer mesh, in our DFT code (243 atoms): 63 s on one H200.", "r²SCAN single point of the defect in the perfect supercell, with a search for lower electronic states, in our DFT code (243 atoms): 1,035 s on 16 vCPUs (AMD EPYC).", "r²SCAN single point of the host alone in the perfect supercell, with a search for lower electronic states, in our DFT code (243 atoms): 1,219 s on 16 vCPUs (AMD EPYC).", "RPBE single point of the defect in the perfect supercell, with a search for lower electronic states, in our DFT code (243 atoms): 664 s on 16 vCPUs (AMD EPYC).", "RPBE single point of the host alone in the perfect supercell, with a search for lower electronic states, in our DFT code (243 atoms): 890 s on 16 vCPUs (AMD EPYC)."]}